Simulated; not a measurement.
{"material": "C2/c Cu₆Sn₅(001) on F-43m CdTe(110)", "family": "metals on semiconductors and insulators", "design": {"substrate": "CdTe", "film": "Cu6Sn5", "fit": 1}, "method": "One abrupt interface between two stoichiometric slabs in vacuum, at 0 K, with the film strained to the substrate. Indices are on the axes of each space group's standard setting. Each crystal was relaxed beforehand in r²SCAN+rVV10 in VASP. The learned potential PET-MAD ranked its faces and endings, and with D3 chose the arrangement, and but for magnetic metals and some other magnets set the film's thinning and inner displacements and each slab's far face, which DFT holds as they are. r²SCAN+rVV10 in our DFT code (PAW, 480 eV, dipole correction) relaxed up to 6 Å on each side of the interface, and the same atoms of each slab alone, for up to three pairs of endings. The values are those of the pair with the highest work of separation less the cost of its two cuts, which is the potential's less what the bare slabs gain in DFT. Band edges are those of the unstrained bulk crystals in HSE06, plus any spin–orbit shift from r²SCAN in VASP, lined up by the atoms' potentials in each slab's middle, and followed to the interface along any field there.", "check_against_measurements": {"summary": "The barriers were compared with published measurements on 249 pairs, whatever face was measured and with a pair's two barriers related by its measured gap, and were 0.45 eV off for electrons and 0.53 for holes (root mean square), with the largest misses on wide gaps. Their differences between two substrates under one metal beat predicting none, though for electrons only narrowly without the gaps of over 5 eV, but those between two metals on one substrate didn't: they were 0.44 eV off against 0.38, though 70% of those measured at 0.2 eV or more had the right sign. The works were compared with those of 62 pairs, mostly from liquid drops on ceramics or glass and then raised by 28% (the median by which the solid metals' calculated surface energies exceed their liquids' measured surface tensions), and were 0.76 J/m² too high on average, most of all on nitrides, SiC and diamond, and their differences were worse than predicting none (1.04 against 0.54 J/m²). The dipole is unchecked. Where two metals' barriers were calculated to differ by 0.65 eV or more, the measured difference was typically a third of that, so a ranking of metals is the calculation's, and may not hold in real contacts. The 25 electron barriers that were calculated at 0.6 eV or less, with 1.5 eV or more for holes, were 0.5 eV too low on average. About a fifth of the library was added after this comparison: most of its magnets, ordered alloys and semimetals, every crystal of over 24 atoms, and those with Pr, Nd or a noble gas. Eleven electron barriers with those metals, seven of them Cr's, were then 0.77 eV off, or 0.43 without Cr on BN, which was 2.2 eV too low. Three more were stopped unfinished.", "properties": {"electron barrier": {"bar": "missed, with an error in a change of substrate of 0.63 eV, against a bar of 0.40 and 1.31 for predicting no change", "least_change_taken_as_resolved": "0.65 eV"}, "hole barrier": {"bar": "missed, with an error in a change of substrate of 0.80 eV, against a bar of 0.40 and 1.71 for predicting no change", "least_change_taken_as_resolved": "0.8 eV"}}, "failed": {"a barrier's change between two metals on one substrate": "an error of 0.44 eV, against a bar of 0.40 and 0.38 for predicting no change", "work of separation": "an error in a change of 1.04 J/m², against a bar of 0.45 and 0.54 for predicting no change"}}, "known_limit": "Against measurements of liquid metals on crystals with a gap, this method's works of separation did worse than predicting no change. They are those of ideal, clean faces, and can be many times the measured ones, above all on diamond, SiC and nitrides. Our DFT code often warns that a k-mesh, which is shifted off Γ, lacks the crystal's symmetry. For 107 bulk crystals with that warning, the HSE06 gaps were within 0.1 eV of VASP's. Its effect on the slabs is untested.", "warnings": ["Nothing tests how far the two crystals would react in time, or whether this interface could be grown. Other faces, endings or oxygen contents can give very different values."], "substrate": {"formula": "CdTe", "space_group": "F-43m", "lattice_lengths_A": [6.527, 6.527, 6.527], "face": "(110)", "cells_in_the_ending": 1, "outer_planes_before_relaxing": "CdTe, CdTe at 2.3 Å", "on_the_relaxed_bare_face": "each element's outermost atom lies at a depth of 0.0 Å for Te and 0.8 Å for Cd", "hse06_gap_eV": 1.29, "r2scan_rvv10_gap_without_spin_orbit_coupling_eV": 1.17, "spin_orbit_coupling_included": true, "bare_ionisation_energy_eV": 5.45, "bare_electron_affinity_eV": 4.16}, "film": {"formula": "Cu6Sn5", "space_group": "C2/c", "lattice_lengths_A": [10.944, 7.237, 9.824], "face": "(001)", "cells_in_the_ending": 1, "outer_planes_before_relaxing": "Cu, Sn at 0.3 Å, Cu at 0.9 Å, CuSn at 1.4 Å", "on_the_relaxed_bare_face": "each element's outermost atom lies at a depth of 0.0 Å for Sn and 0.1 Å for Cu", "note": "The lattice lengths are the unstrained crystal's, and the bare levels the strained film's.", "bare_work_function_eV": 4.49}, "fit": "3 cells of Cu₆Sn₅(001) on 4 of CdTe(110), with [1-10] along [001], in 120.5 Å² and 179 atoms; the film is strained by +4.1% and −2.6% in the plane and −0.8% along its normal", "values": {"electron_barrier_eV": 0.41, "hole_barrier_eV": 0.88, "work_of_separation_J_per_m2": 0.73, "shortest_distance_across_A": 2.52, "interface_dipole_eV": -0.08}, "standard_errors": {}, "definitions": {"electron_barrier_eV": "The substrate's conduction edge less the Fermi level.", "hole_barrier_eV": "The Fermi level less the substrate's valence edge.", "work_of_separation_J_per_m2": "The energy to part the interface into two relaxed slabs, with the film still strained.", "shortest_distance_across_A": "The shortest distance between an atom of the substrate and one of the film.", "interface_dipole_eV": "How far joining raises the film's levels against the substrate's, from where a common vacuum level puts them."}, "search": ["the learned potential PET-MAD, with D3's dispersion, relaxed 48 placings of 3 pairs of endings, and has a work of separation of 0.85 J/m² for this one", "CdTe ends, before relaxing and in one cell of its face, in CdTe, CdTe at 2.3 Å", "Cu₆Sn₅ ends, before relaxing and in one cell of its face, in Cu, Sn at 0.3 Å, Cu at 0.9 Å, CuSn at 1.4 Å"], "other_endings": ["in the same DFT with Cu₆Sn₅ ending in Cu, CuSn at 0.9 Å, Sn at 1.3 Å, Cu at 2.1 Å, which ranks 0.03 J/m² behind: electron barrier 0.33 eV, hole barrier 0.96 eV, dipole −0.06 eV and work of separation 0.73 J/m², with a bare work function of 4.42 eV for Cu₆Sn₅ and Cu–Te nearest across (its joined cell's furthest atom, of Cd, moved 0.92 Å)", "in the same DFT with Cu₆Sn₅ ending in CuSn, Sn at 0.6 Å, Cu at 1.3 Å, Sn at 1.7 Å, which ranks 0.13 J/m² behind: electron barrier 0.48 eV, hole barrier 0.81 eV, dipole −0.10 eV and work of separation 0.60 J/m², with a bare work function of 4.54 eV for Cu₆Sn₅ and Cu–Cd nearest across (its joined cell's furthest atom, of Cd, moved 0.75 Å)"], "bonding": "shortest distance across 2.52 Å (Cu–Te, the film's atom first); contacts within 1.17 times their covalent radii and 0.7 Å of both atoms' shortest: Cu–Te 4.1 per nm² at 2.52–2.94 Å, Cu–Cd 4.1 per nm² at 2.58–2.95 Å, Sn–Cd 2.5 per nm² at 2.78–3.17 Å, Sn–Te 0.8 per nm² at 2.81 Å", "structure": {"cell_A": [[0.0, 6.527, 0.0], [-18.461, 0.0, 0.0], [0.0, 0.0, 50.4]], "symbols": "Cd Te Cd Te Cd Te Cd Te Cd Te Cd Te Cd Te Cd Te Cd Te Cd Te Cd Te Cd Te Cd Te Cd Te Cd Te Cd Te Cd Te Cd Te Cd Te Cd Te Cd Te Cd Te Cd Te Cd Te Cd Te Cd Te Cd Te Cd Te Cd Te Cd Te Cd Te Cd Te Cd Te Cd Te Cd Te Cd Te Cd Te Cd Te Cd Te Cd Te Sn Cu Sn Cu Sn Cu Cu Sn Cu Sn Cu Sn Cu Sn Cu Sn Cu Cu Sn Cu Sn Cu Sn Cu Sn Cu Sn Cu Cu Sn Cu Sn Cu Sn Cu Sn Cu Sn Cu Cu Sn Cu Sn Cu Sn Cu Sn Cu Sn Cu Cu Sn Cu Sn Cu Sn Cu Sn Cu Sn Cu Cu Sn Cu Sn Cu Sn Cu Sn Cu Sn Cu Cu Sn Cu Sn Cu Sn Cu Sn Cu Sn Cu Cu Sn Cu Sn Cu Sn Cu Sn Cu Sn Cu Cu Sn Cu Sn Cu", "substrate_atoms": 80, "positions_from_the_learned_potential_A": [[-11.54, 3.73, 7.96], [-13.85, 5.04, 7.15], [-13.85, 6.46, 9.57], [-11.54, 1.58, 9.7], [-11.54, 3.26, 11.96], [-13.85, 4.9, 11.96], [-13.85, 6.53, 14.27], [-11.54, 1.63, 14.27], [-11.54, 3.26, 16.58], [-13.85, 4.9, 16.58], [-13.85, 0.0, 18.89], [-11.54, 1.63, 18.89], [-11.54, 3.26, 21.2], [-13.85, 4.9, 21.2], [-13.85, 0.0, 23.5], [-11.54, 1.63, 23.5], [-11.66, 3.17, 25.83], [-13.85, 4.92, 25.9], [-13.78, 6.04, 28.58], [-11.75, 1.53, 28.21], [-6.93, 3.73, 7.96], [-9.23, 5.04, 7.15], [-9.23, 6.46, 9.57], [-6.93, 1.58, 9.7], [-6.92, 3.26, 11.96], [-9.23, 4.9, 11.96], [-9.23, 6.53, 14.27], [-6.92, 1.63, 14.27], [-6.92, 3.26, 16.58], [-9.23, 4.9, 16.58], [-9.23, 0.0, 18.89], [-6.92, 1.63, 18.89], [-6.92, 3.26, 21.2], [-9.23, 4.9, 21.2], [-9.23, 0.0, 23.5], [-6.92, 1.63, 23.5], [-6.83, 3.48, 25.65], [-9.33, 4.75, 25.72], [-9.21, 5.93, 28.19], [-7.01, 1.41, 27.54], [-2.31, 3.73, 7.96], [-4.62, 5.04, 7.15], [-4.62, 6.46, 9.57], [-2.31, 1.58, 9.7], [-2.31, 3.26, 11.96], [-4.62, 4.9, 11.96], [-4.62, 6.53, 14.27], [-2.31, 1.63, 14.27], [-2.31, 3.26, 16.58], [-4.62, 4.9, 16.58], [-4.62, 0.0, 18.89], [-2.31, 1.63, 18.89], [-2.31, 3.26, 21.2], [-4.62, 4.9, 21.2], [-4.62, 0.0, 23.5], [-2.31, 1.63, 23.5], [-2.29, 3.41, 25.66], [-4.56, 5.04, 25.89], [-4.54, 0.24, 28.2], [-2.41, 2.13, 28.14], [-16.16, 3.73, 7.96], [-0.0, 5.04, 7.15], [-0.0, 6.46, 9.57], [-16.16, 1.58, 9.7], [-16.15, 3.26, 11.96], [0.0, 4.9, 11.96], [-18.46, 6.53, 14.27], [-16.15, 1.63, 14.27], [-16.15, 3.26, 16.58], [-18.46, 4.9, 16.58], [0.0, 0.0, 18.89], [-16.15, 1.63, 18.89], [-16.15, 3.26, 21.2], [0.0, 4.9, 21.2], [0.0, 0.0, 23.5], [-16.15, 1.63, 23.5], [-16.08, 3.22, 25.85], [-18.39, 4.91, 25.79], [-0.3, 0.23, 27.92], [-16.17, 1.32, 28.02], [-13.77, 3.19, 43.25], [-16.32, 2.73, 42.79], [-12.93, 0.06, 42.89], [-11.56, 2.43, 41.98], [-16.15, 0.31, 41.87], [-12.7, 4.43, 41.09], [-17.6, 2.34, 40.64], [-15.4, 3.97, 40.65], [-14.03, 6.3, 40.24], [-12.93, 2.16, 39.67], [-15.55, 1.53, 39.36], [-12.02, 5.27, 38.55], [-16.86, 3.36, 38.31], [-15.5, 5.78, 38.03], [-12.01, 2.98, 37.26], [-14.65, 2.36, 36.94], [-13.48, 4.79, 36.35], [-16.07, 4.35, 35.9], [-12.13, 0.61, 35.9], [-14.8, 0.13, 35.45], [-17.46, 6.39, 34.88], [-16.0, 2.1, 34.54], [-14.57, 4.45, 33.73], [-17.28, 3.97, 33.6], [-13.83, 1.37, 33.2], [-12.41, 3.67, 32.41], [-17.11, 1.53, 32.14], [-13.59, 5.72, 31.51], [-12.39, 1.47, 31.01], [-16.3, 5.17, 31.22], [-14.99, 1.0, 30.63], [-13.78, 3.49, 30.05], [-16.38, 2.95, 29.94], [-7.62, 1.01, 43.25], [-10.16, 0.55, 42.79], [-6.78, 4.41, 42.89], [-5.4, 0.25, 41.98], [-10.0, 4.66, 41.87], [-6.55, 2.26, 41.09], [-11.45, 0.16, 40.64], [-9.24, 1.8, 40.65], [-7.88, 4.12, 40.24], [-6.77, 6.51, 39.67], [-9.4, 5.88, 39.36], [-5.86, 3.1, 38.55], [-10.7, 1.18, 38.31], [-9.35, 3.6, 38.03], [-5.86, 0.81, 37.26], [-8.5, 0.18, 36.94], [-7.32, 2.61, 36.35], [-9.92, 2.18, 35.9], [-5.98, 4.96, 35.9], [-8.65, 4.48, 35.45], [-11.33, 4.21, 34.84], [-9.87, 6.48, 34.54], [-8.41, 2.29, 33.79], [-11.11, 1.84, 33.51], [-7.64, 5.74, 33.29], [-6.2, 1.5, 32.5], [-11.01, 5.98, 32.15], [-7.37, 3.59, 31.67], [-6.12, 5.78, 31.08], [-10.02, 3.18, 31.23], [-8.74, 5.46, 30.8], [-7.61, 1.32, 30.28], [-10.18, 0.83, 30.1], [-1.46, 5.36, 43.25], [-4.01, 4.9, 42.79], [-0.62, 2.23, 42.89], [-17.71, 4.6, 41.98], [-3.85, 2.48, 41.87], [-0.39, 0.08, 41.09], [-5.3, 4.51, 40.64], [-3.09, 6.15, 40.65], [-1.73, 1.94, 40.24], [-0.62, 4.34, 39.67], [-3.24, 3.71, 39.36], [-18.17, 0.92, 38.55], [-4.55, 5.53, 38.31], [-3.19, 1.43, 38.03], [-18.17, 5.16, 37.26], [-2.35, 4.53, 36.94], [-1.17, 0.44, 36.35], [-3.77, 0.0, 35.9], [-18.28, 2.79, 35.9], [-2.49, 2.3, 35.45], [-5.15, 2.04, 34.89], [-3.7, 4.28, 34.53], [-2.24, 0.04, 33.83], [-4.95, 6.14, 33.53], [-1.55, 3.48, 33.24], [-0.11, 5.77, 32.54], [-4.75, 3.73, 32.1], [-1.27, 1.24, 31.66], [-18.46, 3.52, 31.21], [-3.87, 0.81, 31.25], [-2.53, 3.08, 30.61], [-1.35, 5.45, 30.14], [-3.93, 5.03, 30.06]], "relaxed_positions_A": [[-11.54, 3.73, 7.96], [-13.85, 5.04, 7.15], [-13.85, 6.46, 9.57], [-11.54, 1.58, 9.7], [-11.54, 3.26, 11.96], [-13.85, 4.9, 11.96], [-13.85, 6.53, 14.27], [-11.54, 1.63, 14.27], [-11.54, 3.26, 16.58], [-13.85, 4.9, 16.58], [-13.85, 0.0, 18.89], [-11.54, 1.63, 18.89], [-11.54, 3.26, 21.2], [-13.85, 4.9, 21.2], [-13.85, 0.0, 23.5], [-11.54, 1.63, 23.5], [-11.68, 3.17, 25.84], [-13.86, 4.92, 25.9], [-13.8, 6.04, 28.6], [-11.76, 1.5, 28.19], [-6.93, 3.73, 7.96], [-9.23, 5.04, 7.15], [-9.23, 6.46, 9.57], [-6.93, 1.58, 9.7], [-6.92, 3.26, 11.96], [-9.23, 4.9, 11.96], [-9.23, 6.53, 14.27], [-6.92, 1.63, 14.27], [-6.92, 3.26, 16.58], [-9.23, 4.9, 16.58], [-9.23, 0.0, 18.89], [-6.92, 1.63, 18.89], [-6.92, 3.26, 21.2], [-9.23, 4.9, 21.2], [-9.23, 0.0, 23.5], [-6.92, 1.63, 23.5], [-6.84, 3.47, 25.67], [-9.34, 4.74, 25.7], [-9.23, 5.85, 28.21], [-7.05, 1.39, 27.55], [-2.31, 3.73, 7.96], [-4.62, 5.04, 7.15], [-4.62, 6.46, 9.57], [-2.31, 1.58, 9.7], [-2.31, 3.26, 11.96], [-4.62, 4.9, 11.96], [-4.62, 6.53, 14.27], [-2.31, 1.63, 14.27], [-2.31, 3.26, 16.58], [-4.62, 4.9, 16.58], [-4.62, 0.0, 18.89], [-2.31, 1.63, 18.89], [-2.31, 3.26, 21.2], [-4.62, 4.9, 21.2], [-4.62, 0.0, 23.5], [-2.31, 1.63, 23.5], [-2.29, 3.43, 25.64], [-4.57, 5.04, 25.87], [-4.55, 0.23, 28.19], [-2.44, 2.14, 28.11], [-16.16, 3.73, 7.96], [-0.0, 5.04, 7.15], [-0.0, 6.46, 9.57], [-16.16, 1.58, 9.7], [-16.15, 3.26, 11.96], [0.0, 4.9, 11.96], [-18.46, 6.53, 14.27], [-16.15, 1.63, 14.27], [-16.15, 3.26, 16.58], [-18.46, 4.9, 16.58], [0.0, 0.0, 18.89], [-16.15, 1.63, 18.89], [-16.15, 3.26, 21.2], [0.0, 4.9, 21.2], [0.0, 0.0, 23.5], [-16.15, 1.63, 23.5], [-16.09, 3.21, 25.87], [-18.4, 4.91, 25.79], [-0.34, 0.22, 27.93], [-16.2, 1.3, 28.02], [-13.76, 3.18, 43.28], [-16.31, 2.71, 42.82], [-12.92, 0.04, 42.93], [-11.55, 2.41, 42.02], [-16.14, 0.3, 41.91], [-12.69, 4.42, 41.12], [-17.59, 2.33, 40.67], [-15.39, 3.96, 40.68], [-14.02, 6.28, 40.28], [-12.92, 2.15, 39.71], [-15.54, 1.52, 39.39], [-12.01, 5.26, 38.59], [-16.85, 3.35, 38.34], [-15.49, 5.77, 38.07], [-12.0, 2.97, 37.29], [-14.64, 2.34, 36.98], [-13.47, 4.78, 36.39], [-16.06, 4.34, 35.94], [-12.12, 0.6, 35.93], [-14.79, 0.12, 35.49], [-17.46, 6.38, 34.91], [-15.98, 2.1, 34.57], [-14.57, 4.45, 33.75], [-17.29, 3.95, 33.62], [-13.81, 1.36, 33.23], [-12.38, 3.68, 32.41], [-17.09, 1.53, 32.15], [-13.56, 5.72, 31.52], [-12.39, 1.46, 31.03], [-16.3, 5.14, 31.22], [-14.95, 1.0, 30.67], [-13.75, 3.49, 30.04], [-16.35, 2.93, 29.93], [-7.61, 1.0, 43.28], [-10.15, 0.54, 42.82], [-6.77, 4.4, 42.93], [-5.39, 0.24, 42.02], [-9.99, 4.65, 41.91], [-6.54, 2.25, 41.12], [-11.44, 0.15, 40.67], [-9.23, 1.79, 40.68], [-7.87, 4.11, 40.28], [-6.76, 6.5, 39.71], [-9.39, 5.87, 39.39], [-5.85, 3.09, 38.59], [-10.69, 1.17, 38.34], [-9.34, 3.59, 38.07], [-5.85, 0.8, 37.29], [-8.49, 0.17, 36.98], [-7.31, 2.6, 36.39], [-9.91, 2.17, 35.94], [-5.97, 4.95, 35.93], [-8.64, 4.47, 35.49], [-11.33, 4.2, 34.86], [-9.85, 6.48, 34.58], [-8.4, 2.31, 33.81], [-11.11, 1.85, 33.53], [-7.66, 5.74, 33.29], [-6.18, 1.52, 32.52], [-10.98, 5.99, 32.17], [-7.35, 3.61, 31.67], [-6.14, 5.8, 31.1], [-10.01, 3.19, 31.18], [-8.71, 5.46, 30.77], [-7.62, 1.34, 30.3], [-10.18, 0.83, 30.07], [-1.45, 5.35, 43.28], [-4.0, 4.89, 42.82], [-0.61, 2.22, 42.93], [-17.7, 4.59, 42.02], [-3.84, 2.47, 41.91], [-0.38, 0.07, 41.12], [-5.29, 4.5, 40.67], [-3.08, 6.14, 40.68], [-1.72, 1.93, 40.28], [-0.61, 4.33, 39.71], [-3.23, 3.7, 39.39], [-18.16, 0.91, 38.59], [-4.54, 5.52, 38.34], [-3.18, 1.41, 38.07], [-18.16, 5.15, 37.29], [-2.34, 4.52, 36.98], [-1.16, 0.43, 36.39], [-3.76, -0.01, 35.94], [-18.27, 2.78, 35.93], [-2.48, 2.29, 35.49], [-5.15, 2.03, 34.9], [-3.68, 4.28, 34.57], [-2.23, 0.05, 33.86], [-4.95, 6.14, 33.54], [-1.55, 3.46, 33.24], [-0.08, 5.77, 32.56], [-4.73, 3.75, 32.12], [-1.26, 1.23, 31.66], [-18.46, 3.5, 31.2], [-3.88, 0.82, 31.23], [-2.51, 3.09, 30.59], [-1.35, 5.46, 30.18], [-3.94, 5.04, 30.06]], "largest_force_eV_per_A": 0.04}, "run_times": ["structure search with the learned potential PET-MAD and D3 (179 atoms): 287 s on 16 vCPUs (AMD EPYC).", "r²SCAN+rVV10 potentials and edges of a bulk crystal in our DFT code (2 atoms): 4 s on 16 vCPUs (AMD EPYC).", "HSE06 band edges of a bulk crystal in our DFT code (2 atoms): 9 s on 16 vCPUs (AMD EPYC).", "r²SCAN+rVV10 relaxation of a slab in our DFT code, 3 runs (179 atoms): 474 to 1,026 s each on 60 vCPUs (Intel Xeon).", "r²SCAN+rVV10 single point of a slab in our DFT code, 3 runs (179 atoms): 344 to 508 s each on 60 vCPUs (Intel Xeon).", "r²SCAN+rVV10 relaxation of a slab in our DFT code, 4 runs (80 to 99 atoms): 111 to 625 s each on 16 vCPUs (AMD EPYC, Intel Xeon).", "r²SCAN+rVV10 single point of a slab in our DFT code, 4 runs (80 to 99 atoms): 147 to 338 s each on 16 vCPUs (AMD EPYC, Intel Xeon)."]}